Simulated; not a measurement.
{"formula": "Gd(TeO3)Br", "space_group": "Pnma", "property": "effective masses", "method": {"name": "r²SCAN without spin–orbit coupling or phonons, as the bare bands' conductivity masses, averaged over each edge's carriers at 300 K", "program": "The DFT code and BoltzTraP2 26.3.1"}, "notes": ["A carrier's mass is the harmonic mean over directions.", "The distance to the next band is the least at one k-point, among the states within 0.1 eV of the edge.", "Spin–orbit coupling on its heavy atoms can change the masses markedly.", "The moments are held in their order, which a real crystal may have lost at 300 K. Another order, even of nearly the same energy, can halve or double a heavy mass.", "Coordinates of k are in the reciprocal axes of the conventional cell.", "The remaining notes are on the crystal's structure and ground state.", "The gap in r²SCAN is typically 20 to 30% too narrow, by our tests.", "r²SCAN can choose the wrong magnetic order, or give one to a crystal that really has none."], "caution": "Some of these results are doubtful; see the notes after them.", "structure": {"cell": {"a": 7.58, "b": 7.044, "c": 9.425}, "sites": [["Gd", "4c", 0.0987, 0.25, 0.0264], ["Te", "4c", 0.193, 0.25, 0.6318], ["Br", "4c", 0.4463, 0.25, 0.1809], ["O", "4c", 0.2467, 0.25, 0.8237], ["O", "8d", 0.1414, 0.5679, 0.0686]], "relaxed_in": "r²SCAN", "starting_structure": "a guess, made by putting other elements into another crystal's structure, and relaxing or resizing it with learned potentials"}, "values": {"electron_mass_mₑ": 3.3, "electron_masses_by_direction_mₑ": {"along b": 1.2, "along a": 20, "along c": 28}, "electron_density_of_states_mass_mₑ": 9.1, "effective_density_of_conduction_states_at_300_K_per_cm3": 6.9e+20, "conduction_bottom_at": "zone-boundary point k = (0.5, 0.5, 0.5)", "distance_to_the_next_conduction_band_of_its_spin_eV": 0.0, "hole_mass_mₑ": 6.6, "hole_masses_by_direction_mₑ": {"along a": 5.6, "along c": 6.0, "along b": 9.3}, "hole_density_of_states_mass_mₑ": 16, "effective_density_of_valence_states_at_300_K_per_cm3": 1.6e+21, "valence_top_at": "near k = (0.17, 0.33, 0.44)", "distance_to_the_next_valence_band_of_its_spin_eV": 0.0}, "ground_state": {"method": "r²SCAN", "program": "dft", "energy_above_hull_meV_per_atom": 0, "magnetic_order": "antiferromagnetic", "kind_of_order_is_decided_in_this_method": false}, "notes_on_the_results": {"notes": ["Two bands of one spin meet at the conduction bottom, to within 5 meV.", "The conduction bottom may be gadolinium's empty 4f level, as it chiefly was in 13 of the 29 crystals with Gd and a gap over 4 eV whose edges we analysed. The electrons' masses then depend strongly on where that level falls, and in one repeat a second code's was nearly three times as heavy.", "The remaining notes are on the crystal's structure and ground state.", "The magnetic order is undecided, since the lowest states are too close to rank with confidence."], "on_the_method": {"known_error": "We have no test on magnets or on bands as narrow as its electrons' and holes', whose masses depend strongly on the functional, and whose real carriers often hop as small polarons."}}, "run_times": {"this_property": ["r²SCAN single point with band energies, 9 runs (24 atoms, 72 k-points, spin-polarised): from 23 s (bands at 1 k-point) to 5.3 min (bands at 186 k-points) on 16 vCPUs (Intel Xeon), summing to 30 min.", "BoltzTraP2, band interpolation and Boltzmann transport (24 atoms, 40 bands, 681 irreducible k-points): 26 s on 4 vCPUs (AMD EPYC).", "Together these used 7.9 vCPU-hours."]}}